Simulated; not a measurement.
{"property": "local vibrational modes of a defect", "host": "orthorhombic Si₂N₂O", "formula": "Si2N2O", "defect": "a vacancy of O paired with an interstitial H", "symbol": "v_O–H_i", "charge": "-1", "space_group_of_the_host": "Cmc2_1", "series": ["Local modes of an interstitial H paired with another defect, in orthorhombic Si₂N₂O", "Local modes of v_O–H_i in orthorhombic Si₂N₂O, by charge", "Local modes of v_O–H_i(-1) across hosts"], "method": "Every value is calculated by DFT, and not measured, in the plane-wave PAW program VASP 6.6.1, and is in the meta-GGA r²SCAN unless it's under another method's name. The cell has 80 sites, on the lattice of r²SCAN in our DFT code, with one mean-value k-point, a cutoff of 500 eV and the PAW files H_GW, N_GW_new, O_GW_new and Si. Its charge has a uniform background, and its forces no correction for that. Each run began with a rough one in PBEsol, from neutral atoms, whose mismatch in charge can set off a BRMIX warning there. The form and spin that it starts from were the lowest at this charge in HSE06, in a search of many sites, shapes and spins in our DFT code, on an earlier build, in which this charge is stable for some Fermi levels. That leaves out states whose carrier spreads into the host's bands. Such a search misses a lower form in about 4% of cases. r²SCAN relaxed that start, and moved the light atom (H#1) by ±0.02 Å along three axes. The other force constants began as the perfect supercell's in r²SCAN, with guessed springs for new bonds. Those that a local mode needs were then calculated, by further moves along it, until at least 95% of it lay along calculated moves. That analysis is by our own code. To compare methods, the screened hybrid HSE06 and the GGAs PBEsol and RPBE were each set to relax the defect in that cell, and to move it there along the highest of those modes, up to three (only the highest of a degenerate set), allowing for a small change in their shape. All keep that one lattice. Each method's own would change its values. A stretch's anharmonic levels solve Schrödinger's equation on r²SCAN's curve along that mode alone. That leaves out its coupling to bends, rotation and the neighbours' own motion, which matters most for H between two atoms or in a strong hydrogen bond. There is no dispersion term, spin–orbit coupling, temperature or zero-point expansion of the lattice.", "lab_check": "For modes of H, r²SCAN passed a check against 43 measured lines, mostly stretches, in Si, Ge, III–V and II–VI compounds and oxides. Taking the anharmonic fundamental where one is given, it was 3.3% off on average and 12% at worst, and its changes between defects in one host were 15% off, with the right sign in all 61 that were over 3%. Ten of those stretches have only a harmonic value, which was 5% too high on average. With the same anharmonic shifts, HSE06 was about 4% off (mostly too high), PBEsol 6% (mostly too low) and RPBE 3%. Over both H and heavier atoms, 45 isotope shifts were 4.6% off. Most of the measured lines were read in abstracts, reviews and tables, and no mode in a gap of the host's bands was among them.", "known_error": "In 95 defects in oxides, nitrides and other crystals with wide gaps, a cell of about twice this size changed local modes by 0.5% on average and 2.6% at most, but for one that relaxed otherwise. A 2×2×2 k-mesh changed those of about 120 defects by 0.2% on average and 3% at most. Harder PAW files at 950 eV changed 115 defects' modes by 0.5% on average and 7% at most. Moving every atom changed three defects' by at most 0.2%. A mode near a band's edge can count as local in one cell and not in another, and one can be missed if it's weakly localised, above all in a gap, or if it lies mostly on a displaced neighbour. Under 1,000 cm⁻¹ HSE06's values, which come from its forces, are now and then rough. ", "definitions": "A local mode here lies outside the perfect crystal's phonon bands (over 1% above their top, or in a gap and 2.5% clear of them), and has at least 30% of its kinetic energy on the light atoms and their neighbours. The defect's other atoms may have modes of their own, which are given apart, and only where they were calculated and lie over 2% above the bands. The point group is that of the atoms within about 3 Å of the defect, to 0.05 Å. Modes that it makes degenerate are given as one, at their mean, since the cell's shape and its k-points can split them, and can lower the point group too. Wavenumbers are harmonic unless they're called anharmonic, and are for each element's commonest isotope. Whether a mode shows in infrared absorption or Raman scattering isn't calculated. A light atom's force constants and own wavenumbers are with every other atom held, along its three principal axes, and aren't lines of a spectrum. Its quartiles are those of the wavenumbers among which its kinetic energy along that axis is shared once all atoms move. Inside the host's bands these are rough, since they rest mostly on the perfect crystal's force constants, and are no sharp lines. A small v is a vacancy.", "structure_in_r²SCAN": {"shape": "One H lies between the sites, with 1 Si at 1.55 Å. A 2-fold site of O is empty, 1.59 Å from the H. Of the host's other atoms, these have drawn together: Si–Si from 3.14 to 2.47 Å.", "point_group": "C1", "atoms_Å": {"H#1": "0.000 0.000 0.000", "Si#2": "-0.661 -1.307 0.506", "N#3": "-1.361 -1.707 -1.095", "N#4": "-1.897 -0.333 1.393"}, "largest_force_left_eV/Å": 0.006}, "electrons_in_r²SCAN": {"net_spin_μB": 0, "least_gap_within_one_spin_at_the_k_point_eV": 3.96, "energies_of_other_net_spins_above_it_unrelaxed_eV": {"2 μB": 3.38}}, "top_of_the_host's_phonon_bands_in_r²SCAN": "1209 cm⁻¹, from the force constants of a perfect cell of 160 sites. Those lack the long-range field of the longest longitudinal optical waves, which may lie higher, or in a gap. Without that field a gap among the optical bands can also close, and a mode in it then isn't listed.", "local_modes": [{"r²SCAN_wavenumber_cm⁻¹": 1863, "degeneracy": 1, "lies": "54% above the host's phonon bands", "motion": "It mainly stretches Si#2–H#1.", "shares_of_its_kinetic_energy": {"H#1": 0.97, "Si#2": 0.02}, "moves_for_a_longest_of_1": {"H#1": "0.33 0.87 -0.38"}, "changes_of_bonds_with_those_moves": {"H#1–Si#2": 1.02}, "isotopes_in_r²SCAN": [{"change": "D in place of H at H#1", "wavenumber_cm⁻¹": 1336, "shift_cm⁻¹": -526.8, "ratio_of_H's_to_D's": 1.394}, {"change": "³⁰Si in place of ²⁸Si at Si#2", "wavenumber_cm⁻¹": 1861, "shift_cm⁻¹": -1.3}], "anharmonic_in_r²SCAN": {"fundamental_cm⁻¹": 1813, "change_from_the_harmonic_%": -2.7, "first_overtone_cm⁻¹": 3581, "fundamental_with_D_cm⁻¹": 1310, "ratio_of_H's_to_D's": 1.384, "change_in_Si#2–H#1_in_Å_and_energy_in_eV": ["-0.344 1.311", "-0.172 0.244", "0.000 0.000", "0.172 0.148", "0.344 0.484", "0.516 0.919"], "notes": ["Of the terms that are left out, the neighbours' giving way to its mean pull would by itself lower it by roughly 2%."]}, "by_method_cm⁻¹": {"r²SCAN": 1863, "HSE06": 1875, "PBEsol": 1778, "RPBE": 1875}, "methods'_range_as_%_of_their_mean": 5.3}, {"r²SCAN_wavenumber_cm⁻¹": 818, "degeneracy": 1, "lies": "in the gap between the host's phonon bands, from 768 to 890 cm⁻¹", "shares_of_its_kinetic_energy": {"N#3": 0.31, "H#1": 0.22, "N#4": 0.15, "Si#2": 0.09}, "moves_for_a_longest_of_1": {"H#1": "0.03 0.39 0.92", "Si#2": "0.00 -0.05 -0.11", "N#3": "0.10 0.06 0.30", "N#4": "-0.10 0.16 0.11"}, "isotopes_in_r²SCAN": [{"change": "D in place of H at H#1", "no_value": "It then mixes with other modes, or no longer counts as local."}, {"change": "¹⁵N in place of ¹⁴N at N#3", "wavenumber_cm⁻¹": 809, "shift_cm⁻¹": -8.9}], "by_method_cm⁻¹": {"r²SCAN": 818, "HSE06": 829, "PBEsol": 806, "RPBE": 808}, "methods'_range_as_%_of_their_mean": 2.7}], "light_atoms_in_r²SCAN": [{"atom": "H#1", "neighbours_Å": {"Si#2": 1.549}, "principal_axes": [{"axis": "-0.33 -0.87 0.38", "force_constant_eV/Å²": 12.5, "own_wavenumber_cm⁻¹": 1840, "quartiles_cm⁻¹": [1860, 1860, 1860]}, {"axis": "-0.94 0.33 -0.07", "force_constant_eV/Å²": 4.14, "own_wavenumber_cm⁻¹": 1056, "quartiles_cm⁻¹": [960, 1100, 1140]}, {"axis": "0.06 0.38 0.92", "force_constant_eV/Å²": 3.04, "own_wavenumber_cm⁻¹": 905, "quartiles_cm⁻¹": [820, 910, 1000]}], "harmonic_zero_point_energy_saved_by_D_meV": 68}], "bonds_by_method_Å": {"H#1–Si#2": {"r²SCAN": 1.549, "HSE06": 1.547, "PBEsol": 1.573, "RPBE": 1.55}}, "host_crystal": {"primitive_cell_Å": ["0.0000 0.0000 4.8559", "4.4423 2.7505 0.0000", "-4.4423 2.7505 0.0000"], "supercell_matrices": {"80 sites": [[0, 2, 0], [1, -1, -2], [-2, 1, 0]]}}, "run_times": ["r²SCAN relaxation, force constants and local modes, in VASP, in the small cell (80 atoms): 2,643 s on 16 vCPUs (AMD EPYC).", "HSE06 relaxation and displacements, in VASP, in the small cell (80 atoms): 1,078 s on 32 vCPUs (AMD EPYC).", "PBEsol relaxation and displacements, in VASP, in the small cell (80 atoms): 398 s on 16 vCPUs (Intel Xeon).", "RPBE relaxation and displacements, in VASP, in the small cell (80 atoms): 410 s on 16 vCPUs (AMD EPYC).", "r²SCAN single point at another spin, in VASP, in the small cell (80 atoms): 110 s on 16 vCPUs (Intel Xeon)."]}